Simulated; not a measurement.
{"material": "F-43m ScNiSb(110) on P6₃/mmc ScAl₃C₃(0001)", "family": "junctions of semiconductors and insulators", "design": {"substrate": "ScAl3C3", "film": "ScNiSb", "fit": 1}, "method": "One abrupt interface between two stoichiometric slabs in vacuum, at 0 K, with the film strained to the substrate. Indices are on the axes of each space group's standard setting. Each crystal was relaxed beforehand in r²SCAN+rVV10 in VASP. The learned potential PET-MAD ranked its faces and endings, and with D3 chose the arrangement, and but for magnetic metals and some other magnets set the film's thinning and inner displacements and each slab's far face, which DFT holds as they are. r²SCAN+rVV10 in our DFT code (PAW, 480 eV, dipole correction) relaxed up to 6 Å on each side of the interface, and the same atoms of each slab alone, for up to three pairs of endings. The values are those of the pair with the highest work of separation less the cost of its two cuts, which is the potential's less what the bare slabs gain in DFT. Band edges are those of the unstrained bulk crystals in HSE06, plus any spin–orbit shift from r²SCAN in VASP, lined up by the atoms' potentials in each slab's middle, and followed to the interface along any field there.", "check_against_measurements": {"summary": "The valence offsets were compared with published measurements on 103 pairs, whatever face was measured, and the conduction offsets on 40, many of them derived from measured gaps. They were 0.91 and 0.93 eV off (root mean square). Half of the valence offsets were within 0.38 eV, but 19 missed by over 1 eV, and the worst by 3.9 eV. Sorted afterwards, those with a face that is said to be made neutral by a partly filled plane, or with a warning of a field, did no better than predicting no change, and those with a gap of over 6 eV were about 1.2 eV off. The work and the dipole are unchecked. About a fifth of the library was added after this comparison: most of its magnets, ordered alloys and semimetals, every crystal of over 24 atoms, and those with Pr, Nd or a noble gas.", "properties": {"valence offset": {"bar": "missed, with a mean error in a change of 0.92 eV, against a bar of 0.35 and 1.76 for predicting no change", "least_change_taken_as_resolved": "0.95 eV"}, "conduction offset": {"bar": "missed, with a mean error in a change of 0.70 eV, against a bar of 0.35 and 1.42 for predicting no change", "least_change_taken_as_resolved": "0.95 eV"}}}, "known_limit": "Our DFT code often warns that a k-mesh, which is shifted off Γ, lacks the crystal's symmetry. For 107 bulk crystals with that warning, the HSE06 gaps were within 0.1 eV of VASP's. Its effect on the slabs is untested.", "warnings": ["Nothing tests how far the two crystals would react in time, or whether this interface could be grown. Other faces, endings or oxygen contents can give very different values."], "caution": "Some of these results are doubtful; see the notes after them.", "substrate": {"formula": "ScAl3C3", "space_group": "P6_3/mmc", "lattice_lengths_A": [3.342, 3.342, 16.691], "face": "(0001)", "cells_in_the_ending": 2, "outer_planes_before_relaxing": "Sc, C₂ at 1.5 Å, Al₂ at 2.2 Å", "on_the_relaxed_bare_face": "each element's outermost atom lies at a depth of 0.0 Å for Sc, 1.0 Å for C and 1.7 Å for Al", "hse06_gap_eV": 0.73, "r2scan_rvv10_gap_without_spin_orbit_coupling_eV": 0.26, "spin_orbit_coupling_included": false, "bare_ionisation_energy_eV": 2.16, "bare_electron_affinity_eV": 1.44}, "film": {"formula": "ScNiSb", "space_group": "F-43m", "lattice_lengths_A": [6.066, 6.066, 6.066], "face": "(110)", "cells_in_the_ending": 1, "outer_planes_before_relaxing": "ScNiSb, ScNiSb at 2.1 Å", "on_the_relaxed_bare_face": "each element's outermost atom lies at a depth of 0.0 Å for Sb, 0.3 Å for Sc and 0.3 Å for Ni", "note": "The lattice lengths are the unstrained crystal's, and the bare levels the strained film's.", "hse06_gap_eV": 0.36, "r2scan_rvv10_gap_without_spin_orbit_coupling_eV": 0.35, "spin_orbit_coupling_included": true, "bare_ionisation_energy_eV": 4.11, "bare_electron_affinity_eV": 3.75}, "fit": "3 cells of ScNiSb(110) on 8 of ScAl₃C₃(0001), with [001] along [01-10], in 77.4 Å² and 267 atoms; the film is strained by +3.9% and −4.6% in the plane and +0.4% along its normal", "values": {"valence_offset_eV": 0.45, "conduction_offset_eV": 0.08, "work_of_separation_J_per_m2": 2.04, "shortest_distance_across_A": 2.34, "interface_dipole_eV": 2.4, "alignment": "between types I and II, as the two conduction edges are nearly level"}, "standard_errors": {}, "definitions": {"valence_offset_eV": "The film's valence edge less the substrate's.", "conduction_offset_eV": "The film's conduction edge less the substrate's.", "work_of_separation_J_per_m2": "The energy to part the interface into two relaxed slabs, with the film still strained.", "shortest_distance_across_A": "The shortest distance between an atom of the substrate and one of the film.", "interface_dipole_eV": "How far joining raises the film's levels against the substrate's, from where a common vacuum level puts them."}, "search": ["the learned potential PET-MAD, with D3's dispersion, relaxed 32 placings, and has a work of separation of 2.13 J/m² for this one", "ScAl₃C₃(0001) is made neutral by a partly filled outer plane, and ends, before relaxing and in 2 cells of its face, in Sc, C₂ at 1.5 Å, Al₂ at 2.2 Å", "ScNiSb ends, before relaxing and in one cell of its face, in ScNiSb, ScNiSb at 2.1 Å"], "other_endings": [], "bonding": "shortest distance across 2.34 Å (Sc–C, the film's atom first); contacts within 1.17 times their covalent radii and 0.7 Å of both atoms' shortest: Sc–C 7.8 per nm² at 2.34–2.38 Å, Ni–Sc 3.9 per nm² at 2.60–2.95 Å, Sb–Sc 6.5 per nm² at 2.71–3.03 Å, Sc–Al 7.8 per nm² at 2.89–2.93 Å", "structure": {"cell_A": [[-5.014, -2.895, 0.0], [6.685, -11.579, 0.0], [0.0, 0.0, 61.44]], "symbols": "Sc C C Al Al Al C Al C Al Al C C Sc Sc C C Al Al Al C Al C Al Al C C Sc Sc C C Al Al Al C Al C Al Al C C Sc Sc C C Al Al Al C Al C Al Al C C Sc Sc C C Al Al Al C Al C Al Al C C Sc Sc C C Al Al Al C Al C Al Al C C Sc Sc C C Al Al Al C Al C Al Al C C Sc Sc C C Al Al Al C Al C Al Al C C Sc Sc C C Al Al Al C Al C Al Al C C Sc Sc C C Al Al Al C Al C Al Al C C Sc Sc C C Al Al Al C Al C Al Al C C Sc Sc C C Al Al Al C Al C Al Al C C Sc Sc Ni Sb Sc Ni Sb Sc Ni Sb Sc Ni Sb Sc Ni Sb Sc Ni Sb Sc Ni Sb Sc Ni Sb Sc Ni Sb Sc Ni Sb Sc Ni Sb Sc Ni Sb Sc Ni Sb Sc Ni Sb Sc Ni Sb Sc Ni Sb Sc Ni Sb Sc Ni Sb Sc Ni Sb Sc Ni Sb Sc Ni Sb Sc Ni Sb Sc Ni Sb Sc Ni Sb Sc Ni Sb Sc Ni Sb Sc Ni Sb Sc Ni Sb Sc Ni Sb Sc Ni Sb Sc Ni Sb Sc Ni Sb Sc Ni Sb", "substrate_atoms": 168, "positions_from_the_learned_potential_A": [[0.12, -11.51, 6.59], [3.44, -7.67, 7.63], [1.58, -10.66, 7.84], [1.57, -6.81, 8.23], [0.09, -9.59, 8.48], [3.33, -7.73, 10.35], [1.67, -6.76, 10.35], [1.67, -10.61, 10.39], [-0.01, -9.65, 10.44], [1.67, -6.75, 12.41], [0.0, -9.65, 12.41], [3.34, -7.72, 13.12], [1.67, -10.61, 13.12], [0.0, -11.58, 14.58], [1.67, -8.68, 14.58], [1.67, -6.75, 16.03], [0.0, -9.65, 16.03], [3.34, -7.72, 16.74], [1.67, -10.61, 16.74], [1.67, -6.75, 18.75], [3.34, -7.72, 18.75], [0.0, -9.65, 18.75], [1.67, -10.61, 18.75], [3.34, -7.72, 20.76], [1.67, -10.61, 20.76], [1.67, -6.75, 21.47], [0.0, -9.65, 21.47], [0.0, -11.58, 22.92], [1.67, -8.68, 22.92], [3.34, -7.72, 24.38], [1.67, -10.61, 24.38], [1.67, -6.75, 25.09], [0.0, -9.65, 25.09], [3.36, -7.74, 26.96], [1.71, -6.76, 27.08], [1.65, -10.62, 27.06], [-0.0, -9.66, 27.11], [1.9, -6.69, 29.06], [-0.09, -9.68, 29.13], [3.36, -7.83, 29.89], [1.63, -10.62, 29.9], [1.59, -8.56, 31.01], [-1.55, -8.61, 6.59], [1.76, -4.77, 7.63], [-0.09, -7.77, 7.84], [-0.1, -3.92, 8.23], [-1.58, -6.7, 8.48], [1.66, -4.83, 10.35], [0.0, -3.86, 10.35], [0.0, -7.72, 10.39], [-1.68, -6.76, 10.44], [0.0, -3.86, 12.41], [-1.67, -6.75, 12.41], [1.67, -4.82, 13.12], [0.0, -7.72, 13.12], [3.34, -5.79, 14.58], [0.0, -5.79, 14.58], [0.0, -3.86, 16.03], [-1.67, -6.75, 16.03], [1.67, -4.82, 16.74], [0.0, -7.72, 16.74], [0.0, -3.86, 18.75], [1.67, -4.82, 18.75], [-1.67, -6.75, 18.75], [0.0, -7.72, 18.75], [1.67, -4.82, 20.76], [0.0, -7.72, 20.76], [0.0, -3.86, 21.47], [-1.67, -6.75, 21.47], [3.34, -5.79, 22.92], [0.0, -5.79, 22.92], [1.67, -4.82, 24.38], [0.0, -7.72, 24.38], [0.0, -3.86, 25.09], [-1.67, -6.75, 25.09], [1.68, -4.82, 26.99], [0.02, -3.82, 27.08], [0.02, -7.7, 27.31], [-1.67, -6.75, 27.09], [0.17, -3.7, 29.06], [-1.79, -6.83, 29.13], [1.63, -4.85, 29.79], [0.09, -7.67, 29.59], [-0.01, -5.8, 30.76], [-3.22, -5.72, 6.59], [0.09, -1.88, 7.63], [-1.76, -4.87, 7.84], [-1.77, -1.02, 8.23], [-3.25, -3.8, 8.48], [-0.01, -1.94, 10.35], [-1.67, -0.97, 10.35], [-1.67, -4.82, 10.39], [-3.35, -3.87, 10.44], [-1.67, -0.96, 12.41], [-3.34, -3.86, 12.41], [0.0, -1.93, 13.12], [-1.67, -4.82, 13.12], [1.67, -2.89, 14.58], [-1.67, -2.89, 14.58], [-1.67, -0.96, 16.03], [-3.34, -3.86, 16.03], [0.0, -1.93, 16.74], [-1.67, -4.82, 16.74], [-1.67, -0.96, 18.75], [0.0, -1.93, 18.75], [-3.34, -3.86, 18.75], [-1.67, -4.82, 18.75], [0.0, -1.93, 20.76], [-1.67, -4.82, 20.76], [-1.67, -0.96, 21.47], [-3.34, -3.86, 21.47], [1.67, -2.89, 22.92], [-1.67, -2.89, 22.92], [0.0, -1.93, 24.38], [-1.67, -4.82, 24.38], [-1.67, -0.96, 25.09], [-3.34, -3.86, 25.09], [-0.01, -1.91, 26.97], [4.99, -12.53, 27.11], [-1.64, -4.82, 27.31], [-3.35, -3.86, 27.11], [4.97, -12.5, 29.12], [-3.41, -3.93, 29.14], [-0.09, -1.86, 29.89], [-1.59, -4.77, 29.59], [-1.61, -3.03, 31.01], [1.79, -14.4, 6.59], [5.11, -10.56, 7.63], [3.25, -13.56, 7.84], [3.25, -9.71, 8.23], [1.77, -12.49, 8.48], [5.0, -10.62, 10.35], [3.34, -9.65, 10.35], [-3.34, -1.93, 10.39], [1.66, -12.55, 10.44], [3.34, -9.65, 12.41], [1.67, -12.54, 12.41], [5.01, -10.61, 13.12], [3.34, -13.51, 13.12], [0.0, 0.0, 14.58], [3.34, -11.58, 14.58], [3.34, -9.65, 16.03], [1.67, -12.54, 16.03], [5.01, -10.61, 16.74], [3.34, -13.51, 16.74], [3.34, -9.65, 18.75], [5.01, -10.61, 18.75], [1.67, -12.54, 18.75], [3.34, -13.51, 18.75], [5.01, -10.61, 20.76], [3.34, -13.51, 20.76], [3.34, -9.65, 21.47], [1.67, -12.54, 21.47], [0.0, 0.0, 22.92], [3.34, -11.58, 22.92], [5.01, -10.61, 24.38], [3.34, -13.51, 24.38], [3.34, -9.65, 25.09], [1.67, -12.54, 25.09], [5.01, -10.62, 26.93], [3.34, -9.67, 27.11], [-3.35, -1.95, 27.06], [1.65, -12.56, 27.13], [3.36, -9.71, 29.12], [1.63, -12.57, 29.14], [4.99, -10.63, 30.04], [-3.37, -1.96, 29.9], [3.26, -11.62, 31.29], [0.04, -0.61, 54.6], [-2.54, -4.68, 54.57], [-2.47, -2.07, 54.85], [-1.39, -4.02, 52.58], [-1.25, -1.36, 52.53], [1.1, -2.58, 52.55], [-0.0, -0.64, 50.42], [-2.65, -4.74, 50.41], [-2.52, -2.09, 50.41], [-1.4, -4.01, 48.28], [-1.26, -1.36, 48.28], [1.1, -2.58, 48.28], [-0.0, -0.64, 46.13], [-2.65, -4.74, 46.13], [-2.52, -2.09, 46.13], [-1.4, -4.01, 43.98], [-1.26, -1.36, 43.98], [1.1, -2.58, 43.98], [-0.0, -0.64, 41.82], [-2.65, -4.74, 41.82], [-2.52, -2.09, 41.82], [-1.4, -4.01, 39.67], [-1.26, -1.36, 39.67], [1.1, -2.58, 39.67], [-0.01, -0.63, 37.5], [-2.65, -4.74, 37.53], [-2.53, -2.1, 37.57], [-1.4, -3.97, 35.43], [-1.27, -1.36, 35.46], [1.09, -2.53, 35.3], [-4.99, -2.91, 31.31], [-2.46, -4.66, 33.3], [-2.65, -2.06, 33.41], [2.27, -4.47, 54.6], [-0.31, -8.54, 54.57], [-0.24, -5.93, 54.85], [0.84, -7.88, 52.58], [0.98, -5.22, 52.53], [3.33, -6.44, 52.55], [2.23, -4.5, 50.42], [-0.42, -8.6, 50.41], [-0.29, -5.95, 50.41], [0.83, -7.87, 48.28], [0.97, -5.22, 48.28], [3.33, -6.44, 48.28], [2.22, -4.5, 46.13], [-0.42, -8.6, 46.13], [-0.29, -5.95, 46.13], [0.83, -7.87, 43.98], [0.97, -5.22, 43.98], [3.33, -6.44, 43.98], [2.22, -4.5, 41.82], [-0.42, -8.6, 41.82], [-0.29, -5.95, 41.82], [0.83, -7.87, 39.67], [0.97, -5.22, 39.67], [3.33, -6.44, 39.67], [2.26, -4.48, 37.52], [-0.42, -8.6, 37.53], [-0.27, -5.94, 37.54], [0.87, -7.9, 35.43], [1.07, -5.17, 35.45], [3.36, -6.47, 35.29], [2.28, -4.47, 33.17], [-0.26, -8.47, 33.3], [-0.25, -5.92, 33.46], [4.5, -8.33, 54.6], [1.92, -12.4, 54.57], [1.99, -9.79, 54.85], [3.06, -11.74, 52.58], [3.21, -9.08, 52.53], [5.56, -10.3, 52.55], [4.45, -8.36, 50.42], [1.81, -12.46, 50.41], [1.93, -9.81, 50.41], [3.06, -11.73, 48.28], [3.2, -9.08, 48.28], [5.55, -10.29, 48.28], [4.45, -8.36, 46.13], [1.81, -12.46, 46.13], [1.93, -9.81, 46.13], [3.06, -11.73, 43.98], [3.2, -9.08, 43.98], [5.55, -10.29, 43.98], [4.45, -8.36, 41.82], [1.81, -12.46, 41.82], [1.93, -9.81, 41.82], [3.06, -11.73, 39.67], [3.2, -9.08, 39.67], [5.55, -10.29, 39.67], [4.45, -8.37, 37.5], [1.79, -12.47, 37.55], [1.93, -9.82, 37.57], [3.04, -11.75, 35.46], [3.2, -9.1, 35.46], [5.52, -10.32, 35.31], [-0.01, -11.55, 31.3], [1.74, -12.5, 33.23], [1.9, -9.94, 33.41]], "relaxed_positions_A": [[0.12, -11.51, 6.59], [3.44, -7.67, 7.63], [1.58, -10.66, 7.84], [1.57, -6.81, 8.23], [0.09, -9.59, 8.48], [3.33, -7.73, 10.35], [1.67, -6.76, 10.35], [1.67, -10.61, 10.39], [-0.01, -9.65, 10.44], [1.67, -6.75, 12.41], [0.0, -9.65, 12.41], [3.34, -7.72, 13.12], [1.67, -10.61, 13.12], [0.0, -11.58, 14.58], [1.67, -8.68, 14.58], [1.67, -6.75, 16.03], [0.0, -9.65, 16.03], [3.34, -7.72, 16.74], [1.67, -10.61, 16.74], [1.67, -6.75, 18.75], [3.34, -7.72, 18.75], [0.0, -9.65, 18.75], [1.67, -10.61, 18.75], [3.34, -7.72, 20.76], [1.67, -10.61, 20.76], [1.67, -6.75, 21.47], [0.0, -9.65, 21.47], [0.0, -11.58, 22.92], [1.67, -8.68, 22.92], [3.34, -7.72, 24.38], [1.67, -10.61, 24.38], [1.67, -6.75, 25.09], [0.0, -9.65, 25.09], [3.35, -7.73, 26.96], [1.71, -6.75, 27.08], [1.65, -10.62, 27.1], [-0.01, -9.65, 27.11], [1.88, -6.68, 29.07], [-0.11, -9.69, 29.13], [3.35, -7.82, 29.9], [1.62, -10.63, 29.87], [1.6, -8.59, 30.99], [-1.55, -8.61, 6.59], [1.76, -4.77, 7.63], [-0.09, -7.77, 7.84], [-0.1, -3.92, 8.23], [-1.58, -6.7, 8.48], [1.66, -4.83, 10.35], [0.0, -3.86, 10.35], [0.0, -7.72, 10.39], [-1.68, -6.76, 10.44], [0.0, -3.86, 12.41], [-1.67, -6.75, 12.41], [1.67, -4.82, 13.12], [0.0, -7.72, 13.12], [3.34, -5.79, 14.58], [0.0, -5.79, 14.58], [0.0, -3.86, 16.03], [-1.67, -6.75, 16.03], [1.67, -4.82, 16.74], [0.0, -7.72, 16.74], [0.0, -3.86, 18.75], [1.67, -4.82, 18.75], [-1.67, -6.75, 18.75], [0.0, -7.72, 18.75], [1.67, -4.82, 20.76], [0.0, -7.72, 20.76], [0.0, -3.86, 21.47], [-1.67, -6.75, 21.47], [3.34, -5.79, 22.92], [0.0, -5.79, 22.92], [1.67, -4.82, 24.38], [0.0, -7.72, 24.38], [0.0, -3.86, 25.09], [-1.67, -6.75, 25.09], [1.68, -4.82, 26.98], [0.02, -3.83, 27.08], [0.02, -7.7, 27.3], [-1.67, -6.75, 27.1], [0.16, -3.72, 29.07], [-1.8, -6.83, 29.14], [1.62, -4.85, 29.81], [0.07, -7.69, 29.62], [-0.02, -5.8, 30.78], [-3.22, -5.72, 6.59], [0.09, -1.88, 7.63], [-1.76, -4.87, 7.84], [-1.77, -1.02, 8.23], [-3.25, -3.8, 8.48], [-0.01, -1.94, 10.35], [-1.67, -0.97, 10.35], [-1.67, -4.82, 10.39], [-3.35, -3.87, 10.44], [-1.67, -0.96, 12.41], [-3.34, -3.86, 12.41], [0.0, -1.93, 13.12], [-1.67, -4.82, 13.12], [1.67, -2.89, 14.58], [-1.67, -2.89, 14.58], [-1.67, -0.96, 16.03], [-3.34, -3.86, 16.03], [0.0, -1.93, 16.74], [-1.67, -4.82, 16.74], [-1.67, -0.96, 18.75], [0.0, -1.93, 18.75], [-3.34, -3.86, 18.75], [-1.67, -4.82, 18.75], [0.0, -1.93, 20.76], [-1.67, -4.82, 20.76], [-1.67, -0.96, 21.47], [-3.34, -3.86, 21.47], [1.67, -2.89, 22.92], [-1.67, -2.89, 22.92], [0.0, -1.93, 24.38], [-1.67, -4.82, 24.38], [-1.67, -0.96, 25.09], [-3.34, -3.86, 25.09], [-0.01, -1.91, 26.96], [4.99, -12.53, 27.12], [-1.64, -4.82, 27.3], [-3.35, -3.87, 27.11], [4.98, -12.5, 29.13], [-3.43, -3.94, 29.13], [-0.08, -1.87, 29.9], [-1.61, -4.78, 29.62], [-1.63, -3.01, 30.99], [1.79, -14.4, 6.59], [5.11, -10.56, 7.63], [3.25, -13.56, 7.84], [3.25, -9.71, 8.23], [1.77, -12.49, 8.48], [5.0, -10.62, 10.35], [3.34, -9.65, 10.35], [-3.34, -1.93, 10.39], [1.66, -12.55, 10.44], [3.34, -9.65, 12.41], [1.67, -12.54, 12.41], [5.01, -10.61, 13.12], [3.34, -13.51, 13.12], [0.0, 0.0, 14.58], [3.34, -11.58, 14.58], [3.34, -9.65, 16.03], [1.67, -12.54, 16.03], [5.01, -10.61, 16.74], [3.34, -13.51, 16.74], [3.34, -9.65, 18.75], [5.01, -10.61, 18.75], [1.67, -12.54, 18.75], [3.34, -13.51, 18.75], [5.01, -10.61, 20.76], [3.34, -13.51, 20.76], [3.34, -9.65, 21.47], [1.67, -12.54, 21.47], [0.0, 0.0, 22.92], [3.34, -11.58, 22.92], [5.01, -10.61, 24.38], [3.34, -13.51, 24.38], [3.34, -9.65, 25.09], [1.67, -12.54, 25.09], [5.0, -10.62, 26.93], [3.34, -9.67, 27.11], [-3.36, -1.95, 27.1], [1.65, -12.56, 27.13], [3.36, -9.7, 29.12], [1.61, -12.58, 29.15], [4.98, -10.64, 30.04], [-3.38, -1.96, 29.87], [3.24, -11.63, 31.28], [0.07, -0.6, 54.63], [-2.51, -4.66, 54.61], [-2.44, -2.05, 54.89], [-1.36, -4.0, 52.62], [-1.22, -1.35, 52.57], [1.13, -2.56, 52.59], [0.03, -0.62, 50.45], [-2.62, -4.73, 50.45], [-2.49, -2.08, 50.44], [-1.37, -4.0, 48.32], [-1.23, -1.35, 48.32], [1.13, -2.56, 48.32], [0.02, -0.62, 46.16], [-2.62, -4.72, 46.16], [-2.49, -2.08, 46.16], [-1.37, -4.0, 44.01], [-1.23, -1.35, 44.01], [1.13, -2.56, 44.01], [0.02, -0.62, 41.86], [-2.62, -4.72, 41.86], [-2.49, -2.08, 41.86], [-1.37, -4.0, 39.71], [-1.23, -1.35, 39.71], [1.13, -2.56, 39.71], [0.02, -0.62, 37.52], [-2.62, -4.72, 37.56], [-2.5, -2.08, 37.59], [-1.36, -3.96, 35.45], [-1.25, -1.35, 35.48], [1.12, -2.5, 35.31], [-5.01, -2.91, 31.32], [-2.42, -4.65, 33.31], [-2.64, -2.05, 33.41], [2.3, -4.46, 54.63], [-0.28, -8.52, 54.61], [-0.21, -5.91, 54.89], [0.87, -7.86, 52.62], [1.01, -5.21, 52.57], [3.36, -6.42, 52.59], [2.26, -4.48, 50.45], [-0.39, -8.58, 50.45], [-0.26, -5.94, 50.44], [0.86, -7.86, 48.32], [1.0, -5.2, 48.32], [3.36, -6.42, 48.32], [2.25, -4.48, 46.16], [-0.39, -8.58, 46.16], [-0.26, -5.94, 46.16], [0.86, -7.86, 44.01], [1.0, -5.2, 44.01], [3.36, -6.42, 44.01], [2.25, -4.48, 41.86], [-0.39, -8.58, 41.86], [-0.26, -5.94, 41.86], [0.86, -7.86, 39.71], [1.0, -5.2, 39.71], [3.36, -6.42, 39.71], [2.29, -4.46, 37.54], [-0.39, -8.58, 37.56], [-0.24, -5.92, 37.56], [0.9, -7.88, 35.45], [1.1, -5.15, 35.46], [3.4, -6.45, 35.31], [2.29, -4.46, 33.2], [-0.23, -8.44, 33.3], [-0.22, -5.91, 33.48], [4.53, -8.32, 54.63], [1.95, -12.38, 54.61], [2.02, -9.77, 54.89], [3.09, -11.72, 52.62], [3.24, -9.07, 52.57], [5.58, -10.28, 52.59], [4.48, -8.34, 50.45], [1.84, -12.44, 50.45], [1.96, -9.8, 50.44], [3.09, -11.72, 48.32], [3.23, -9.06, 48.32], [5.58, -10.28, 48.32], [4.48, -8.34, 46.16], [1.84, -12.44, 46.16], [1.96, -9.8, 46.16], [3.09, -11.72, 44.01], [3.23, -9.06, 44.01], [5.58, -10.28, 44.01], [4.48, -8.34, 41.86], [1.84, -12.44, 41.86], [1.96, -9.8, 41.86], [3.09, -11.72, 39.71], [3.23, -9.06, 39.71], [5.58, -10.28, 39.71], [4.48, -8.35, 37.52], [1.82, -12.45, 37.59], [1.96, -9.8, 37.59], [3.07, -11.73, 35.47], [3.22, -9.08, 35.48], [5.56, -10.29, 35.37], [-0.01, -11.57, 31.32], [1.74, -12.5, 33.23], [1.91, -9.94, 33.41]], "largest_force_eV_per_A": 0.023}, "notes_on_the_results": {"warnings": ["The slab of ScAl₃C₃ carries a field, by which its levels are put 0.31 eV lower at the interface than in its middle. The values are less sure for that.", "ScAl₃C₃'s bare levels, and so the dipole, are those of its partly filled plane, and may be far from a real surface's. So may the line-up, where the crystals hardly bond.", "The joined cell has rearranged, moving an atom of Sc in ScNiSb by 2.0 Å, and another search could end elsewhere.", "The crystals have begun to react or mix, and the values include that. These atoms have lost at least half of their shortest bonds to their own crystal, and are bonded to the other: 2 Sc of ScNiSb (from Ni to C)."]}, "run_times": ["structure search with the learned potential PET-MAD and D3 (267 atoms): 1,317 s on 16 vCPUs (AMD EPYC).", "r²SCAN+rVV10 potentials and edges of a bulk crystal in our DFT code, 2 runs (3 to 14 atoms): 5 to 11 s each on 16 vCPUs (AMD EPYC, Intel Xeon).", "HSE06 band edges of a bulk crystal in our DFT code, 2 runs (3 to 14 atoms): 7 to 17 s each on 16 vCPUs (AMD EPYC).", "r²SCAN+rVV10 relaxation of a slab in our DFT code, 2 runs (168 to 267 atoms): 628 to 23,962 s each on 16 vCPUs (Intel Xeon).", "r²SCAN+rVV10 single point of a slab in our DFT code, 2 runs (168 to 267 atoms): 402 to 6,433 s each on 16 vCPUs (Intel Xeon).", "r²SCAN+rVV10 relaxation of a slab in our DFT code (99 atoms): 346 s on 16 vCPUs (Intel Xeon).", "r²SCAN+rVV10 single point of a slab in our DFT code (99 atoms): 97 s on 16 vCPUs (Intel Xeon)."]}